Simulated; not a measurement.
{"material": "P2₁/m Nb₂Se₃(10-1) on P6₃mc CdS(10-10)", "family": "metals on semiconductors and insulators", "design": {"substrate": "CdS", "film": "Nb2Se3", "fit": 1}, "method": "One abrupt interface between two stoichiometric slabs in vacuum, at 0 K, with the film strained to the substrate. Indices are on the axes of each space group's standard setting. Each crystal was relaxed beforehand in r²SCAN+rVV10 in VASP. The learned potential PET-MAD ranked its faces and endings, and with D3 chose the arrangement, and but for magnetic metals and some other magnets set the film's thinning and inner displacements and each slab's far face, which DFT holds as they are. r²SCAN+rVV10 in our DFT code (PAW, 480 eV, dipole correction) relaxed up to 6 Å on each side of the interface, and the same atoms of each slab alone, for up to three pairs of endings. The values are those of the pair with the highest work of separation less the cost of its two cuts, which is the potential's less what the bare slabs gain in DFT. Band edges are those of the unstrained bulk crystals in HSE06, plus any spin–orbit shift from r²SCAN in VASP, lined up by the atoms' potentials in each slab's middle, and followed to the interface along any field there.", "check_against_measurements": {"summary": "The barriers were compared with published measurements on 249 pairs, whatever face was measured and with a pair's two barriers related by its measured gap, and were 0.45 eV off for electrons and 0.53 for holes (root mean square), with the largest misses on wide gaps. Their differences between two substrates under one metal beat predicting none, though for electrons only narrowly without the gaps of over 5 eV, but those between two metals on one substrate didn't: they were 0.44 eV off against 0.38, though 70% of those measured at 0.2 eV or more had the right sign. The works were compared with those of 62 pairs, mostly from liquid drops on ceramics or glass and then raised by 28% (the median by which the solid metals' calculated surface energies exceed their liquids' measured surface tensions), and were 0.76 J/m² too high on average, most of all on nitrides, SiC and diamond, and their differences were worse than predicting none (1.04 against 0.54 J/m²). The dipole is unchecked. Where two metals' barriers were calculated to differ by 0.65 eV or more, the measured difference was typically a third of that, so a ranking of metals is the calculation's, and may not hold in real contacts. The 25 electron barriers that were calculated at 0.6 eV or less, with 1.5 eV or more for holes, were 0.5 eV too low on average. About a fifth of the library was added after this comparison: most of its magnets, ordered alloys and semimetals, every crystal of over 24 atoms, and those with Pr, Nd or a noble gas. Eleven electron barriers with those metals, seven of them Cr's, were then 0.77 eV off, or 0.43 without Cr on BN, which was 2.2 eV too low. Three more were stopped unfinished.", "properties": {"electron barrier": {"bar": "missed, with an error in a change of substrate of 0.63 eV, against a bar of 0.40 and 1.31 for predicting no change", "least_change_taken_as_resolved": "0.65 eV"}, "hole barrier": {"bar": "missed, with an error in a change of substrate of 0.80 eV, against a bar of 0.40 and 1.71 for predicting no change", "least_change_taken_as_resolved": "0.8 eV"}}, "failed": {"a barrier's change between two metals on one substrate": "an error of 0.44 eV, against a bar of 0.40 and 0.38 for predicting no change", "work of separation": "an error in a change of 1.04 J/m², against a bar of 0.45 and 0.54 for predicting no change"}}, "known_limit": "Against measurements of liquid metals on crystals with a gap, this method's works of separation did worse than predicting no change. They are those of ideal, clean faces, and can be many times the measured ones, above all on diamond, SiC and nitrides.", "warnings": ["Nothing tests how far the two crystals would react in time, or whether this interface could be grown. Other faces, endings or oxygen contents can give very different values."], "substrate": {"formula": "CdS", "space_group": "P6_3mc", "lattice_lengths_A": [4.149, 4.149, 6.761], "face": "(10-10)", "cells_in_the_ending": 1, "outer_planes_before_relaxing": "CdS, CdS at 1.2 Å", "on_the_relaxed_bare_face": "each element's outermost atom lies at a depth of 0.0 Å for S and 0.8 Å for Cd", "hse06_gap_eV": 2.19, "r2scan_rvv10_gap_without_spin_orbit_coupling_eV": 1.59, "spin_orbit_coupling_included": true, "bare_ionisation_energy_eV": 6.74, "bare_electron_affinity_eV": 4.55}, "film": {"formula": "Nb2Se3", "space_group": "P2_1/m", "lattice_lengths_A": [6.554, 3.453, 9.237], "face": "(10-1)", "cells_in_the_ending": 1, "outer_planes_before_relaxing": "Se₂, NbSe at 0.6 Å, Nb₂ at 1.8 Å, NbSe at 3.1 Å", "on_the_relaxed_bare_face": "each element's outermost atom lies at a depth of 0.0 Å for Se and 1.0 Å for Nb", "note": "The lattice lengths are the unstrained crystal's, and the bare levels the strained film's.", "bare_work_function_eV": 4.84}, "fit": "4 cells of Nb₂Se₃(10-1) on 5 of CdS(10-10), with [1-11] along [2-423], in 140.3 Å² and 200 atoms; the film is strained by +3.9% and −1.9% in the plane and −0.5% along its normal", "values": {"electron_barrier_eV": 0.76, "hole_barrier_eV": 1.43, "work_of_separation_J_per_m2": 0.37, "shortest_distance_across_A": 2.9, "interface_dipole_eV": -0.46}, "standard_errors": {}, "definitions": {"electron_barrier_eV": "The substrate's conduction edge less the Fermi level.", "hole_barrier_eV": "The Fermi level less the substrate's valence edge.", "work_of_separation_J_per_m2": "The energy to part the interface into two relaxed slabs, with the film still strained.", "shortest_distance_across_A": "The shortest distance between an atom of the substrate and one of the film.", "interface_dipole_eV": "How far joining raises the film's levels against the substrate's, from where a common vacuum level puts them."}, "search": ["the learned potential PET-MAD, with D3's dispersion, relaxed 32 placings, and has a work of separation of 0.40 J/m² for this one", "CdS ends, before relaxing and in one cell of its face, in CdS, CdS at 1.2 Å", "Nb₂Se₃ ends, before relaxing and in one cell of its face, in Se₂, NbSe at 0.6 Å, Nb₂ at 1.8 Å, NbSe at 3.1 Å"], "other_endings": [], "bonding": "shortest distance across 2.90 Å (Nb–S, the film's atom first); contacts within 1.17 times their covalent radii and 0.7 Å of both atoms' shortest: Nb–S 0.7 per nm² at 2.90 Å, Se–Cd 2.1 per nm² at 2.90–2.99 Å", "structure": {"cell_A": [[-8.298, 6.761, 0.0], [-4.149, -13.522, 0.0], [0.0, 0.0, 44.8]], "symbols": "Cd S Cd S Cd S Cd S Cd S Cd S Cd S Cd S Cd S Cd S Cd S Cd S Cd S Cd S Cd S Cd S Cd S Cd S Cd S Cd S Cd S Cd S Cd S Cd S Cd S Cd S Cd S Cd S Cd S Cd S Cd S Cd S Cd S Cd S Cd S Cd S Cd S Cd S Cd S Cd S Cd S Cd S Cd S Cd S Cd S Cd S Cd S Cd S Cd S Cd S Cd S Cd S Cd S Cd S Cd S Cd S Cd S Cd S Cd S Cd S Se Se Se Nb Nb Nb Nb Se Se Se Se Se Se Nb Nb Nb Nb Se Se Se Se Se Se Nb Nb Nb Nb Se Se Se Se Se Se Nb Nb Nb Nb Se Se Se Se Se Se Nb Nb Nb Nb Se Se Se Se Se Se Nb Nb Nb Nb Se Se Se Se Se Se Nb Nb Nb Nb Se Se Se Se Se Se Nb Nb Nb Nb Se Se Se", "substrate_atoms": 120, "positions_from_the_learned_potential_A": [[-6.22, -7.22, 7.53], [-6.22, -2.74, 6.78], [-8.3, -3.4, 8.02], [-8.3, -5.99, 8.17], [-4.15, -6.81, 10.59], [-4.15, -2.58, 10.48], [-6.22, -3.38, 11.71], [-6.22, -5.92, 11.71], [-6.22, -6.76, 14.11], [-6.22, -2.54, 14.11], [-8.3, -3.38, 15.3], [-8.3, -5.92, 15.3], [-4.15, -6.76, 17.7], [-4.15, -2.54, 17.7], [-6.22, -3.38, 18.9], [-6.22, -5.92, 18.9], [-6.22, -6.76, 21.29], [-6.22, -2.54, 21.29], [-8.31, -3.39, 22.48], [-8.31, -5.94, 22.5], [-4.24, -6.75, 24.79], [-4.09, -2.55, 24.89], [-6.2, -3.61, 25.6], [-6.25, -5.99, 26.01], [-6.22, -0.46, 7.53], [-6.22, 4.02, 6.78], [-8.3, 3.36, 8.02], [-8.3, 0.77, 8.17], [-4.15, -0.05, 10.59], [-8.3, -9.35, 10.48], [-6.22, 3.38, 11.71], [-6.22, 0.84, 11.71], [-6.22, 0.0, 14.11], [-6.22, 4.22, 14.11], [-8.3, 3.38, 15.3], [-8.3, 0.84, 15.3], [-4.15, 0.0, 17.7], [-8.3, -9.3, 17.7], [-6.22, 3.38, 18.9], [-6.22, 0.84, 18.9], [-6.22, 0.0, 21.29], [-6.22, 4.22, 21.29], [-8.3, 3.41, 22.47], [-8.29, 0.86, 22.42], [-4.16, 0.0, 24.85], [-8.29, -9.34, 24.93], [-6.2, 2.95, 25.56], [-6.29, 0.59, 26.08], [-10.37, -0.46, 7.53], [-2.07, -2.74, 6.78], [-4.15, -3.4, 8.02], [-4.15, -5.99, 8.17], [-8.3, -0.05, 10.59], [-8.3, 4.18, 10.48], [-2.07, -3.38, 11.71], [-2.07, -5.92, 11.71], [-2.07, -6.76, 14.11], [-2.07, -2.54, 14.11], [-4.15, -3.38, 15.3], [-4.15, -5.92, 15.3], [-8.3, 0.0, 17.7], [-8.3, 4.22, 17.7], [-2.07, -3.38, 18.9], [-2.07, -5.92, 18.9], [-2.07, -6.76, 21.29], [-2.07, -2.54, 21.29], [-4.14, -3.37, 22.48], [-4.16, -5.91, 22.41], [-8.34, -0.03, 24.78], [-8.23, 4.22, 24.9], [-2.0, -3.59, 25.88], [-2.13, -6.02, 25.85], [-2.07, -0.46, 7.53], [-6.22, -9.5, 6.78], [-4.15, 3.36, 8.02], [-4.15, 0.77, 8.17], [-8.3, 6.71, 10.59], [-4.15, -9.35, 10.48], [-6.22, -10.14, 11.71], [-2.07, 0.84, 11.71], [-2.07, 0.0, 14.11], [-6.22, -9.3, 14.11], [-8.3, -10.14, 15.3], [-4.15, 0.84, 15.3], [-4.15, -13.52, 17.7], [-4.15, -9.3, 17.7], [-6.22, -10.14, 18.9], [-2.07, 0.84, 18.9], [-2.07, 0.0, 21.29], [-6.22, -9.3, 21.29], [-8.29, -10.13, 22.47], [-4.16, 0.85, 22.45], [-12.3, -6.73, 24.99], [-4.18, -9.34, 24.87], [-6.21, -10.45, 25.8], [-2.04, 0.64, 25.95], [-10.37, -7.22, 7.53], [-10.37, -2.74, 6.78], [-4.15, -10.16, 8.02], [-4.15, -12.75, 8.17], [-8.3, -6.81, 10.59], [-8.3, -2.58, 10.48], [-10.37, -3.38, 11.71], [-10.37, -5.92, 11.71], [-10.37, -6.76, 14.11], [-10.37, -2.54, 14.11], [-4.15, -10.14, 15.3], [-4.15, -12.68, 15.3], [-8.3, -6.76, 17.7], [-8.3, -2.54, 17.7], [-10.37, -3.38, 18.9], [-10.37, -5.92, 18.9], [-10.37, -6.76, 21.29], [-10.37, -2.54, 21.29], [-4.15, -10.19, 22.46], [-4.12, -12.72, 22.54], [-8.31, -6.76, 24.91], [-8.38, -2.6, 24.93], [-10.47, -3.62, 25.91], [-10.25, -6.06, 26.38], [-3.61, -4.57, 37.91], [-9.38, -0.7, 38.02], [-6.05, -0.05, 37.57], [-4.84, -2.28, 37.1], [-2.83, -6.72, 36.34], [-8.34, 0.83, 36.22], [-5.31, -0.25, 35.05], [-4.05, -2.5, 34.75], [-1.81, -5.19, 34.58], [-7.71, -1.3, 34.41], [-5.2, -0.3, 32.2], [-3.84, -6.55, 32.06], [-8.84, 0.86, 31.79], [-7.57, -1.4, 31.51], [-4.58, -2.2, 30.42], [-2.75, -5.28, 30.18], [-8.0, 0.67, 29.43], [-6.82, -1.58, 28.99], [-3.48, -0.99, 28.45], [-10.26, -0.47, 28.66], [-4.65, -7.95, 37.91], [-10.41, -4.08, 38.02], [-7.09, -3.43, 37.57], [-5.88, -5.66, 37.1], [-3.87, -10.1, 36.34], [-9.37, -2.55, 36.22], [-6.34, -3.63, 35.05], [-5.08, -5.88, 34.75], [-2.85, -8.57, 34.58], [-8.75, -4.68, 34.41], [-6.24, -3.7, 32.13], [-4.87, -9.98, 31.82], [-9.88, -2.5, 31.8], [-8.65, -4.74, 31.45], [-5.66, -6.06, 30.35], [-3.75, -8.3, 30.24], [-9.04, -2.76, 29.45], [-7.82, -5.0, 28.99], [-4.55, -4.31, 28.74], [-11.37, -3.75, 28.65], [-5.69, -11.33, 37.91], [-11.45, -7.46, 38.02], [-8.13, -6.81, 37.57], [-6.92, -9.04, 37.1], [-0.75, 0.04, 36.34], [-10.41, -5.93, 36.22], [-7.38, -7.01, 35.05], [-6.12, -9.26, 34.75], [-3.89, -11.95, 34.58], [-9.78, -8.06, 34.41], [-7.3, -7.05, 32.19], [-1.75, 0.22, 32.05], [-10.92, -5.89, 31.69], [-9.66, -8.13, 31.45], [-6.66, -8.92, 30.42], [-4.84, -12.04, 30.15], [-10.11, -6.11, 29.27], [-8.91, -8.37, 28.94], [-5.5, -7.79, 28.47], [-8.28, 6.26, 28.59], [-2.58, -1.19, 37.91], [-8.34, 2.68, 38.02], [-5.01, 3.33, 37.57], [-3.81, 1.1, 37.1], [-1.79, -3.34, 36.34], [-7.3, 4.21, 36.22], [-4.27, 3.13, 35.05], [-3.01, 0.88, 34.75], [-0.77, -1.81, 34.58], [-6.67, 2.08, 34.41], [-4.16, 3.09, 32.14], [-2.79, -3.23, 31.84], [-7.82, 4.3, 31.78], [-6.58, 2.06, 31.54], [-3.56, 0.72, 30.35], [-1.73, -1.54, 30.23], [-6.99, 4.0, 29.44], [-5.74, 1.78, 29.09], [-6.64, -11.02, 28.75], [-9.29, 2.94, 28.64]], "relaxed_positions_A": [[-6.22, -7.22, 7.53], [-6.22, -2.74, 6.78], [-8.3, -3.4, 8.02], [-8.3, -5.99, 8.17], [-4.15, -6.81, 10.59], [-4.15, -2.58, 10.48], [-6.22, -3.38, 11.71], [-6.22, -5.92, 11.71], [-6.22, -6.76, 14.11], [-6.22, -2.54, 14.11], [-8.3, -3.38, 15.3], [-8.3, -5.92, 15.3], [-4.15, -6.76, 17.7], [-4.15, -2.54, 17.7], [-6.22, -3.38, 18.9], [-6.22, -5.92, 18.9], [-6.22, -6.76, 21.29], [-6.22, -2.54, 21.29], [-8.31, -3.4, 22.48], [-8.31, -5.95, 22.51], [-4.23, -6.77, 24.8], [-4.11, -2.56, 24.89], [-6.22, -3.62, 25.62], [-6.25, -6.0, 26.01], [-6.22, -0.46, 7.53], [-6.22, 4.02, 6.78], [-8.3, 3.36, 8.02], [-8.3, 0.77, 8.17], [-4.15, -0.05, 10.59], [-8.3, -9.35, 10.48], [-6.22, 3.38, 11.71], [-6.22, 0.84, 11.71], [-6.22, 0.0, 14.11], [-6.22, 4.22, 14.11], [-8.3, 3.38, 15.3], [-8.3, 0.84, 15.3], [-4.15, 0.0, 17.7], [-8.3, -9.3, 17.7], [-6.22, 3.38, 18.9], [-6.22, 0.84, 18.9], [-6.22, 0.0, 21.29], [-6.22, 4.22, 21.29], [-8.31, 3.41, 22.48], [-8.29, 0.87, 22.4], [-4.18, -0.01, 24.85], [-8.29, -9.35, 24.92], [-6.2, 2.93, 25.54], [-6.31, 0.57, 26.09], [-10.37, -0.46, 7.53], [-2.07, -2.74, 6.78], [-4.15, -3.4, 8.02], [-4.15, -5.99, 8.17], [-8.3, -0.05, 10.59], [-8.3, 4.18, 10.48], [-2.07, -3.38, 11.71], [-2.07, -5.92, 11.71], [-2.07, -6.76, 14.11], [-2.07, -2.54, 14.11], [-4.15, -3.38, 15.3], [-4.15, -5.92, 15.3], [-8.3, 0.0, 17.7], [-8.3, 4.22, 17.7], [-2.07, -3.38, 18.9], [-2.07, -5.92, 18.9], [-2.07, -6.76, 21.29], [-2.07, -2.54, 21.29], [-4.14, -3.39, 22.47], [-4.16, -5.91, 22.4], [-8.33, -0.04, 24.76], [-8.23, 4.21, 24.9], [-2.02, -3.56, 25.91], [-2.12, -6.0, 25.81], [-2.07, -0.46, 7.53], [-6.22, -9.5, 6.78], [-4.15, 3.36, 8.02], [-4.15, 0.77, 8.17], [-8.3, 6.71, 10.59], [-4.15, -9.35, 10.48], [-6.22, -10.14, 11.71], [-2.07, 0.84, 11.71], [-2.07, 0.0, 14.11], [-6.22, -9.3, 14.11], [-8.3, -10.14, 15.3], [-4.15, 0.84, 15.3], [-4.15, -13.52, 17.7], [-4.15, -9.3, 17.7], [-6.22, -10.14, 18.9], [-2.07, 0.84, 18.9], [-2.07, 0.0, 21.29], [-6.22, -9.3, 21.29], [-8.29, -10.13, 22.47], [-4.16, 0.85, 22.46], [-12.28, -6.74, 24.98], [-4.2, -9.34, 24.87], [-6.22, -10.47, 25.84], [-2.03, 0.62, 25.93], [-10.37, -7.22, 7.53], [-10.37, -2.74, 6.78], [-4.15, -10.16, 8.02], [-4.15, -12.75, 8.17], [-8.3, -6.81, 10.59], [-8.3, -2.58, 10.48], [-10.37, -3.38, 11.71], [-10.37, -5.92, 11.71], [-10.37, -6.76, 14.11], [-10.37, -2.54, 14.11], [-4.15, -10.14, 15.3], [-4.15, -12.68, 15.3], [-8.3, -6.76, 17.7], [-8.3, -2.54, 17.7], [-10.37, -3.38, 18.9], [-10.37, -5.92, 18.9], [-10.37, -6.76, 21.29], [-10.37, -2.54, 21.29], [-4.15, -10.19, 22.46], [-4.12, -12.72, 22.53], [-8.31, -6.78, 24.92], [-8.39, -2.6, 24.93], [-10.49, -3.63, 25.9], [-10.24, -6.07, 26.39], [-3.61, -4.55, 37.96], [-9.37, -0.69, 38.07], [-6.05, -0.03, 37.61], [-4.84, -2.26, 37.14], [-2.83, -6.7, 36.39], [-8.33, 0.85, 36.26], [-5.3, -0.24, 35.1], [-4.04, -2.48, 34.8], [-1.81, -5.17, 34.62], [-7.71, -1.29, 34.45], [-5.22, -0.26, 32.2], [-3.84, -6.54, 32.08], [-8.83, 0.88, 31.81], [-7.58, -1.38, 31.5], [-4.62, -2.2, 30.43], [-2.72, -5.24, 30.24], [-8.0, 0.7, 29.42], [-6.8, -1.56, 28.99], [-3.44, -1.01, 28.48], [-10.27, -0.46, 28.67], [-4.65, -7.93, 37.96], [-10.41, -4.07, 38.07], [-7.09, -3.41, 37.61], [-5.88, -5.64, 37.14], [-3.86, -10.08, 36.39], [-9.37, -2.53, 36.26], [-6.34, -3.62, 35.1], [-5.08, -5.87, 34.8], [-2.85, -8.55, 34.62], [-8.74, -4.67, 34.45], [-6.26, -3.66, 32.14], [-4.89, -9.95, 31.87], [-9.88, -2.49, 31.82], [-8.64, -4.71, 31.45], [-5.64, -6.06, 30.36], [-3.73, -8.31, 30.27], [-9.03, -2.74, 29.45], [-7.82, -4.98, 28.99], [-4.51, -4.34, 28.73], [-11.38, -3.73, 28.66], [-5.69, -11.31, 37.96], [-11.45, -7.45, 38.07], [-8.12, -6.79, 37.61], [-6.92, -9.02, 37.14], [-0.75, 0.06, 36.39], [-10.41, -5.92, 36.26], [-7.38, -7.0, 35.1], [-6.12, -9.25, 34.8], [-3.88, -11.93, 34.62], [-9.78, -8.05, 34.45], [-7.31, -7.02, 32.19], [-1.75, 0.21, 32.06], [-10.9, -5.87, 31.72], [-9.67, -8.13, 31.46], [-6.7, -8.92, 30.45], [-4.8, -12.01, 30.19], [-10.12, -6.08, 29.28], [-8.89, -8.33, 28.95], [-5.47, -7.81, 28.51], [-8.28, 6.28, 28.58], [-2.57, -1.17, 37.96], [-8.34, 2.69, 38.07], [-5.01, 3.35, 37.61], [-3.8, 1.12, 37.14], [-1.79, -3.32, 36.39], [-7.3, 4.23, 36.26], [-4.27, 3.14, 35.1], [-3.01, 0.9, 34.8], [-0.77, -1.79, 34.62], [-6.67, 2.09, 34.45], [-4.19, 3.12, 32.15], [-2.81, -3.18, 31.89], [-7.82, 4.3, 31.8], [-6.58, 2.06, 31.52], [-3.56, 0.72, 30.35], [-1.7, -1.55, 30.23], [-6.98, 4.05, 29.44], [-5.73, 1.82, 29.08], [-6.61, -11.05, 28.74], [-9.3, 2.97, 28.65]], "largest_force_eV_per_A": 0.077}, "run_times": ["structure search with the learned potential PET-MAD and D3 (200 atoms): 261 s on 16 vCPUs (Intel Xeon).", "r²SCAN+rVV10 potentials and edges of a bulk crystal in our DFT code (4 atoms): 5 s on 16 vCPUs (Intel Xeon).", "HSE06 band edges of a bulk crystal in our DFT code (4 atoms): 23 s on 16 vCPUs (Intel Xeon).", "r²SCAN+rVV10 relaxation of a slab in our DFT code, 3 runs (80 to 200 atoms): 98 to 767 s each on 16 vCPUs (AMD EPYC).", "r²SCAN+rVV10 single point of a slab in our DFT code (200 atoms): 380 s on 60 vCPUs (AMD EPYC).", "r²SCAN+rVV10 single point of a slab in our DFT code, 2 runs (80 to 120 atoms): 122 to 220 s each on 16 vCPUs (AMD EPYC)."]}